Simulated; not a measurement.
{"formula": "Ba6Ir5O16", "space_group": "Cmce", "property": "magnetic ground state among collinear orders", "method": {"name": "r²SCAN", "program": "dft", "known_error": "On oxides and halides that come out as metals without a U in our tests, it told rightly whether a magnet has a net moment or is an antiferromagnet in 25 of 44, and gave moments to 32 of 38 that have no magnetic order. Its competing phases and elements may have used one too. Put on one zero, their energies agreed within 0.13 meV per atom in nine of ten, but about one magnetic run in fifty ended in another state."}, "notes": ["The moments are spins alone, and a site's is that within a sphere whose radius is about 0.4 of its atom's shortest bond.", "A label such as Ir3 counts that element's sites, in the structure's order.", "The values with spin–orbit coupling rest on a further run, with no atom moved and the spins started along c. All the others leave it out.", "Without a U, r²SCAN can turn an insulating oxide or halide with moments into a metal.", "r²SCAN can give a metal moments that are too large, or that the real one lacks, and can choose the wrong order."], "caution": "Some of these results are doubtful; see the notes after them.", "values": {"magnetic_order": "ferromagnetic", "kind_of_order_is_decided_in_this_method": false, "net_moment_μB_per_formula_unit": 0.99, "magnetisation_T": 0.029, "site_moments_μB": {"Ir3": 0.14, "Ir1": 0.07, "O5": 0.03, "O1": 0.08}, "spin_polarisation_at_fermi_level_percent": -66, "whole_band_gap_of_the_insulating_spin_eV": 0.3, "with_spin_orbit": {"net_spin_moment_μB_per_formula_unit": 0.26}, "without_it_on_the_same_k_points": {"net_spin_moment_μB_per_formula_unit": 0.99}, "list_of_orders": [{"order": "parallel spins", "energy_meV_per_magnetic_atom": 0}, {"order": "spins opposed in all of the Ir3–Ir3 pairs at 8.32 Å", "energy_meV_per_magnetic_atom": 2.8}, {"order": "no moments", "energy_meV_per_magnetic_atom": 14.7}]}, "structure": {"cell": {"a": 5.773, "b": 13.265, "c": 21.007}, "sites": [["Ba", "8f", 0, 0.0902, 0.3235], ["Ba", "8f", 0, 0.1139, 0.8319], ["Ba", "8f", 0, 0.1425, 0.5219], ["Ir", "4a", 0, 0, 0], ["Ir", "8f", 0, 0.1265, 0.0946], ["Ir", "8f", 0, 0.2483, 0.1857], ["O", "8e", 0.25, 0.2467, 0.25], ["O", "8f", 0, 0.0894, 0.1897], ["O", "8f", 0, 0.1043, 0.6891], ["O", "8f", 0, 0.1549, 0.0002], ["O", "16g", 0.2297, 0.2393, 0.1142], ["O", "16g", 0.2323, 0.0171, 0.0725]], "relaxed_in": "r²SCAN", "starting_structure": "a guess, made by putting other elements into another crystal's structure, and relaxing or resizing it with learned potentials"}, "ground_state": {"method": "r²SCAN", "program": "dft", "energy_above_hull_meV_per_atom": 0}, "notes_on_the_results": {"notes": ["By their coarse meshes of k-points, the list's energies can be several meV off.", "The polarisation is averaged over about 0.1 eV, and is negative since it favours the minority spin.", "The crystal's relaxation began in space group Cmc2_1 with 54 atoms in the primitive cell, and ended within 0.03 Å of the higher symmetry of space group Cmce.", "The magnetic order is undecided, since the lowest states are too close to rank with confidence. One of them has opposed spins and no net moment, and the values are for another. The pairs that O bridges at over 140° are Ir–O–Ir at 3.95 Å (179°).", "This is the lowest state found from 13 collinear starts. The list's distances and energies, per magnetic atom, are from rougher runs with fewer k-points, on the structure relaxed from parallel spins. With the two compared states relaxed and with the full k-points, the best other state lies 1.4 meV per magnetic atom higher. The atoms that count as magnetic here are 2/5 of the Ir.", "The ground state's Fermi level lies about 0.5 eV below a gap of about 0.3 eV, with 6 holes between them for every 54 atoms. It is a half-metal, with its gap in the majority spin. The polarisation's average reaches an edge of that gap, so the polarisation isn't a half-metal's 100% in the other spin, and the crystal may only be near one.", "Spin–orbit coupling takes the ground state's density of states at the Fermi level from 0.27 to 0.38 per eV per atom."]}}